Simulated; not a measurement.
{"material": "amorphous Si₈₆Sr₁₄ oxide", "family": "silicate, aluminate and oxynitride glasses", "design": {"Al": 0, "Mg": 0, "Sr": 14, "La": 0, "Y": 0, "Sc": 0, "Ta": 0, "Ti": 0, "nitrogen": 0}, "nominal_atomic_percent": {"Si": 30.07, "Sr": 4.89, "O": 65.03}, "method": "One small cell of this glass, which a learned potential quenched from the melt. r²SCAN in the DFT code relaxed the atoms without spin, in a cell whose volume the potential had set, and HSE06 was run on the result. A gap lies between a cell's highest filled and lowest empty levels at Γ, so tail and defect states count. The formation energy is from the elements' crystals and O₂ and N₂ molecules, with no correction. The quench is many orders of magnitude faster than any real melt's, and the glass has no hydrogen or pores, so a deposited film may be denser or lighter. This composition may crystallise or unmix when it is really melted.", "check_against_measurements": "None of these values has been checked against measurements.", "atoms_in_the_cell": {"O": 52, "Si": 24, "Sr": 4}, "shows_crystalline_order": false, "formation_energy_ev_per_atom": -2.951, "r2scan_gap_ev": 3.69, "hse06_gap_ev": 4.715, "relaxation": {"converged": true, "steps": 12, "energy_change_ev": -0.183, "largest_force_left_ev_per_angstrom": 0.015}, "structure_from_the_learned_potential": {"cubic_cell_side_angstrom": 10.666, "positions_angstrom": {"O": [[8.073, 0.24, 5.301], [8.556, 6.762, 8.655], [6.01, 9.565, 6.434], [5.826, 2.925, 10.135], [1.305, 4.654, 9.761], [6.036, 1.508, 6.447], [3.547, 1.0, 1.795], [0.537, 7.176, 6.64], [5.198, 8.913, 0.842], [3.85, 4.442, 8.94], [3.2, 2.866, 0.23], [5.017, 9.423, 8.876], [2.12, 0.631, 4.03], [8.345, 3.568, 0.724], [2.614, 8.636, 0.585], [3.692, 9.465, 3.01], [8.726, 6.508, 5.81], [9.947, 0.08, 9.372], [3.769, 7.127, 2.457], [10.502, 10.221, 6.188], [3.474, 2.274, 6.276], [1.588, 0.766, 10.56], [7.791, 4.09, 6.254], [4.009, 1.749, 8.738], [7.801, 1.575, 10.103], [4.702, 1.0, 4.217], [1.982, 5.126, 2.7], [6.16, 7.29, 9.702], [2.712, 6.902, 9.216], [7.874, 0.071, 7.856], [1.213, 3.208, 4.29], [1.567, 9.414, 8.888], [6.437, 6.068, 7.342], [5.278, 3.503, 4.907], [1.518, 1.187, 7.984], [10.004, 4.11, 2.688], [10.231, 1.141, 4.062], [3.911, 7.979, 6.708], [0.302, 5.68, 4.582], [10.246, 4.623, 6.917], [7.287, 4.054, 3.1], [7.063, 4.862, 9.665], [8.661, 3.331, 8.663], [9.547, 2.099, 6.443], [1.191, 2.044, 2.015], [3.53, 10.468, 6.99], [0.3, 7.642, 10.173], [6.285, 5.781, 4.819], [8.565, 6.035, 1.634], [3.48, 5.47, 0.562], [4.682, 4.779, 2.817], [7.435, 9.628, 10.109]], "Si": [[4.881, 2.05, 5.446], [5.926, 4.524, 3.805], [1.788, 8.101, 9.929], [4.641, 9.265, 7.29], [5.976, 8.85, 10.071], [7.368, 5.645, 6.045], [7.083, 6.244, 8.893], [4.302, 3.013, 9.701], [3.443, 5.583, 2.147], [10.311, 6.009, 6.029], [2.358, 1.704, 0.936], [3.089, 1.279, 7.523], [0.676, 4.546, 3.504], [9.072, 3.482, 7.108], [0.977, 1.755, 3.603], [8.252, 0.242, 9.439], [7.493, 3.239, 9.988], [0.932, 0.247, 9.203], [6.988, 0.188, 6.493], [2.701, 5.338, 9.819], [8.502, 4.519, 2.062], [3.562, 0.378, 3.265], [9.634, 0.727, 5.542], [3.833, 8.533, 1.655]], "Sr": [[1.857, 9.023, 5.653], [9.785, 8.589, 7.976], [9.871, 5.516, 10.24], [4.005, 5.658, 6.758]]}}, "structure_relaxed_by_dft": {"cubic_cell_side_angstrom": 10.666, "positions_angstrom": {"O": [[8.075, 0.232, 5.289], [8.6, 6.697, 8.698], [6.023, 9.565, 6.441], [5.816, 2.889, 10.145], [1.319, 4.721, 9.862], [5.998, 1.499, 6.383], [3.49, 0.965, 1.713], [0.563, 7.13, 6.678], [5.244, 8.874, 0.828], [3.853, 4.463, 8.955], [3.18, 2.89, 0.218], [5.026, 9.42, 8.874], [2.113, 0.624, 3.972], [8.339, 3.559, 0.755], [2.644, 8.691, 0.572], [3.759, 9.488, 2.989], [8.775, 6.468, 5.826], [9.935, 0.076, 9.296], [3.695, 7.166, 2.471], [10.487, 10.196, 6.189], [3.434, 2.261, 6.233], [1.541, 0.803, 10.501], [7.814, 4.07, 6.274], [3.986, 1.785, 8.71], [7.795, 1.53, 10.187], [4.674, 1.062, 4.14], [1.957, 5.119, 2.658], [6.169, 7.27, 9.664], [2.742, 6.933, 9.237], [7.827, 0.185, 7.843], [1.211, 3.191, 4.265], [1.589, 9.434, 8.858], [6.486, 6.074, 7.348], [5.234, 3.534, 4.931], [1.506, 1.184, 7.929], [9.983, 4.139, 2.708], [10.232, 1.118, 4.058], [3.907, 8.003, 6.703], [0.365, 5.654, 4.618], [10.255, 4.58, 6.949], [7.244, 3.985, 3.119], [7.056, 4.829, 9.679], [8.634, 3.256, 8.673], [9.559, 2.074, 6.444], [1.162, 2.057, 1.987], [3.555, 10.485, 6.974], [0.329, 7.698, 10.191], [6.321, 5.774, 4.839], [8.46, 6.021, 1.717], [3.553, 5.498, 0.576], [4.662, 4.846, 2.877], [7.475, 9.583, 10.025]], "Si": [[4.841, 2.057, 5.407], [5.924, 4.535, 3.83], [1.809, 8.138, 9.926], [4.653, 9.277, 7.291], [6.006, 8.821, 10.045], [7.411, 5.625, 6.057], [7.123, 6.205, 8.914], [4.303, 3.027, 9.708], [3.428, 5.607, 2.154], [10.348, 5.955, 6.064], [2.312, 1.722, 0.894], [3.075, 1.286, 7.499], [0.667, 4.539, 3.499], [9.076, 3.45, 7.139], [0.957, 1.748, 3.574], [8.244, 0.256, 9.414], [7.503, 3.214, 10.024], [0.91, 0.247, 9.144], [6.98, 0.204, 6.466], [2.72, 5.379, 9.854], [8.449, 4.511, 2.09], [3.55, 0.395, 3.202], [9.633, 0.711, 5.539], [3.863, 8.547, 1.635]], "Sr": [[1.806, 8.975, 5.656], [9.78, 8.515, 8.012], [9.892, 5.604, 10.414], [4.09, 5.704, 6.817]]}}, "run_times": ["a learned potential's quench at 7 K/ps in LAMMPS, 4 melts to a run, 4 runs (398 to 400 atoms): 2,591 to 3,903 s each on 4 vCPUs (AMD EPYC, Intel Xeon).", "a learned potential's quench of 6 small cells in LAMMPS (80 atoms): 190 s on 4 vCPUs (AMD EPYC).", "r²SCAN relaxation, 6 runs (80 atoms): 26 to 100 s each on 16 vCPUs (AMD EPYC, Intel Xeon).", "r²SCAN single point, 6 runs (80 atoms): 7 to 19 s each on 16 vCPUs (Intel Xeon).", "HSE06 single point, 6 runs (80 atoms): 23 to 45 s each on 16 vCPUs (Intel Xeon)."]}